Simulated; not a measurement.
{"material": "I-42d CuInS₂(110) on Fm-3m CeO₂(110)", "family": "junctions of semiconductors and insulators", "design": {"substrate": "CeO2", "film": "CuInS2", "fit": 1}, "method": "One abrupt interface between two stoichiometric slabs in vacuum, at 0 K, with the film strained to the substrate. Indices are on the axes of each space group's standard setting. Each crystal was relaxed beforehand in r²SCAN+rVV10 in VASP. The learned potential PET-MAD ranked its faces and endings, and with D3 chose the arrangement, and but for magnetic metals and some other magnets set the film's thinning and inner displacements and each slab's far face, which DFT holds as they are. r²SCAN+rVV10 in our DFT code (PAW, 480 eV, dipole correction) relaxed up to 6 Å on each side of the interface, and the same atoms of each slab alone, for up to three pairs of endings. The values are those of the pair with the highest work of separation less the cost of its two cuts, which is the potential's less what the bare slabs gain in DFT. Band edges are those of the unstrained bulk crystals in HSE06, plus any spin–orbit shift from r²SCAN in VASP, lined up by the atoms' potentials in each slab's middle, and followed to the interface along any field there.", "check_against_measurements": {"summary": "The valence offsets were compared with published measurements on 103 pairs, whatever face was measured, and the conduction offsets on 40, many of them derived from measured gaps. They were 0.91 and 0.93 eV off (root mean square). Half of the valence offsets were within 0.38 eV, but 19 missed by over 1 eV, and the worst by 3.9 eV. Sorted afterwards, those with a face that is said to be made neutral by a partly filled plane, or with a warning of a field, did no better than predicting no change, and those with a gap of over 6 eV were about 1.2 eV off. The work and the dipole are unchecked. About a fifth of the library was added after this comparison: most of its magnets, ordered alloys and semimetals, every crystal of over 24 atoms, and those with Pr, Nd or a noble gas.", "properties": {"valence offset": {"bar": "missed, with a mean error in a change of 0.92 eV, against a bar of 0.35 and 1.76 for predicting no change", "least_change_taken_as_resolved": "0.95 eV"}, "conduction offset": {"bar": "missed, with a mean error in a change of 0.70 eV, against a bar of 0.35 and 1.42 for predicting no change", "least_change_taken_as_resolved": "0.95 eV"}}}, "known_limit": "Our DFT code often warns that a k-mesh, which is shifted off Γ, lacks the crystal's symmetry. For 107 bulk crystals with that warning, the HSE06 gaps were within 0.1 eV of VASP's. Its effect on the slabs is untested.", "warnings": ["Nothing tests how far the two crystals would react in time, or whether this interface could be grown. Other faces, endings or oxygen contents can give very different values."], "substrate": {"formula": "CeO2", "space_group": "Fm-3m", "lattice_lengths_A": [5.422, 5.422, 5.422], "face": "(110)", "cells_in_the_ending": 1, "outer_planes_before_relaxing": "CeO₂, CeO₂ at 1.9 Å", "on_the_relaxed_bare_face": "each element's outermost atom lies at a depth of 0.0 Å for O and 0.1 Å for Ce", "hse06_gap_eV": 3.48, "r2scan_rvv10_gap_without_spin_orbit_coupling_eV": 2.23, "spin_orbit_coupling_included": true, "bare_ionisation_energy_eV": 6.12, "bare_electron_affinity_eV": 2.65}, "film": {"formula": "CuInS2", "space_group": "I-42d", "lattice_lengths_A": [5.497, 5.497, 11.102], "face": "(110)", "cells_in_the_ending": 1, "outer_planes_before_relaxing": "CuInS₂, CuInS₂ at 2.1 Å", "on_the_relaxed_bare_face": "each element's outermost atom lies at a depth of 0.0 Å for S, 0.7 Å for In and 0.8 Å for Cu", "note": "The lattice lengths are the unstrained crystal's, and the bare levels the strained film's.", "hse06_gap_eV": 1.19, "r2scan_rvv10_gap_without_spin_orbit_coupling_eV": 0.36, "spin_orbit_coupling_included": true, "bare_ionisation_energy_eV": 5.83, "bare_electron_affinity_eV": 4.64}, "fit": "1 cell of CuInS₂(110) on 2 of CeO₂(110), with [1-1-1] along [1-1-2], in 41.6 Å² and 108 atoms; the film is strained by −1.4% and −2.3% in the plane and +2.0% along its normal", "values": {"valence_offset_eV": 2.07, "conduction_offset_eV": -0.22, "work_of_separation_J_per_m2": 1.31, "shortest_distance_across_A": 1.95, "interface_dipole_eV": 1.78, "alignment": "straddling (type I), with the lower conduction edge in CuInS₂ and the higher valence edge in CuInS₂"}, "standard_errors": {}, "definitions": {"valence_offset_eV": "The film's valence edge less the substrate's.", "conduction_offset_eV": "The film's conduction edge less the substrate's.", "work_of_separation_J_per_m2": "The energy to part the interface into two relaxed slabs, with the film still strained.", "shortest_distance_across_A": "The shortest distance between an atom of the substrate and one of the film.", "interface_dipole_eV": "How far joining raises the film's levels against the substrate's, from where a common vacuum level puts them."}, "search": ["the learned potential PET-MAD, with D3's dispersion, relaxed 32 placings, and has a work of separation of 1.46 J/m² for this one", "CeO₂ ends, before relaxing and in one cell of its face, in CeO₂, CeO₂ at 1.9 Å", "CuInS₂ ends, before relaxing and in one cell of its face, in CuInS₂, CuInS₂ at 2.1 Å"], "other_endings": [], "bonding": "shortest distance across 1.95 Å (Cu–O, the film's atom first); contacts within 1.17 times their covalent radii and 0.7 Å of both atoms' shortest: Cu–O 2.4 per nm² at 1.95 Å, In–O 4.8 per nm² at 2.09–2.37 Å, S–Ce 4.8 per nm² at 2.86–2.92 Å", "structure": {"cell_A": [[3.834, 5.422, 0.0], [-3.834, 5.422, 0.0], [0.0, 0.0, 56.0]], "symbols": "Ce O O Ce O O Ce O O Ce O O Ce O O Ce O O Ce O O Ce O O Ce O O Ce O O Ce O O Ce O O Ce O O Ce O O Ce O O Ce O O Ce O O Ce O O Ce O O Ce O O S Cu In S S Cu In S S Cu In S S Cu In S S Cu In S S Cu In S S Cu In S S Cu In S S Cu In S S Cu In S S Cu In S S Cu In S", "substrate_atoms": 60, "positions_from_the_learned_potential_A": [[-1.92, 8.13, 7.49], [-0.01, 3.99, 7.37], [0.0, 6.84, 7.36], [0.0, 10.84, 9.13], [-1.91, 6.78, 9.24], [1.92, 4.06, 9.24], [-1.92, 8.13, 11.2], [-0.0, 4.06, 11.15], [0.0, 1.35, 11.16], [-0.0, 5.42, 13.06], [-1.92, 6.78, 13.06], [1.92, 4.07, 13.06], [-1.92, 8.13, 14.98], [-0.0, 9.49, 14.98], [0.0, 1.36, 14.98], [0.0, 0.0, 16.9], [-1.92, 6.78, 16.9], [1.92, 4.07, 16.9], [1.92, 2.71, 18.81], [0.0, 4.07, 18.81], [-0.0, 6.78, 18.81], [-0.0, 0.01, 20.69], [-1.92, 6.78, 20.75], [1.92, 4.08, 20.76], [-1.92, 8.13, 22.69], [-0.03, 4.09, 22.72], [-0.06, 1.37, 22.6], [-0.01, 0.04, 24.46], [-1.92, 6.64, 24.27], [1.92, 4.12, 24.73], [1.92, 8.13, 7.49], [-0.01, 9.41, 7.37], [0.0, 1.42, 7.36], [0.0, 5.42, 9.13], [1.92, 6.78, 9.24], [-1.92, 4.06, 9.24], [-1.92, 2.71, 11.2], [-0.0, 9.48, 11.15], [0.0, 6.78, 11.16], [3.83, 5.42, 13.06], [1.92, 6.78, 13.06], [-1.92, 4.07, 13.06], [1.92, 8.13, 14.98], [-0.0, 4.07, 14.98], [-0.0, 6.78, 14.98], [0.0, 5.42, 16.9], [1.92, 6.78, 16.9], [-1.92, 4.07, 16.9], [1.92, 8.13, 18.81], [-0.0, 9.49, 18.81], [-0.0, 1.36, 18.81], [0.0, 5.43, 20.7], [1.92, 6.79, 20.71], [-1.91, 4.07, 20.74], [1.92, 8.12, 22.64], [0.03, 9.51, 22.71], [0.06, 6.8, 22.61], [0.0, 5.48, 24.49], [1.93, 6.8, 24.54], [-1.93, 4.12, 24.89], [2.04, 4.25, 48.5], [0.07, 10.73, 47.79], [-0.11, 5.23, 47.89], [-2.08, 4.18, 48.64], [-0.09, 1.67, 46.49], [-1.88, 3.19, 46.6], [2.04, 2.95, 46.42], [0.24, 7.03, 46.26], [-1.78, 4.3, 44.57], [0.05, 5.67, 44.42], [0.03, 0.3, 44.44], [1.87, 4.28, 44.32], [-0.06, 7.01, 42.57], [1.97, 2.98, 42.45], [-1.87, 2.99, 42.46], [0.16, 1.59, 42.34], [2.08, 4.3, 40.59], [0.05, 0.27, 40.47], [0.05, 5.7, 40.47], [-1.98, 4.3, 40.36], [-0.06, 1.58, 38.61], [-1.87, 2.98, 38.49], [1.96, 2.99, 38.49], [0.16, 7.01, 38.37], [-1.76, 4.3, 36.62], [0.05, 5.69, 36.51], [0.05, 0.28, 36.51], [1.85, 4.3, 36.39], [-0.06, 7.01, 34.64], [1.97, 2.98, 34.52], [-1.87, 2.99, 34.53], [0.16, 1.59, 34.41], [2.08, 4.3, 32.66], [0.05, 0.27, 32.55], [0.05, 5.7, 32.54], [-1.98, 4.3, 32.43], [-0.03, 1.63, 30.75], [-1.86, 3.01, 30.51], [1.98, 3.04, 30.49], [0.16, 7.03, 30.48], [-1.76, 4.21, 28.62], [-0.03, 5.67, 28.63], [0.14, 0.27, 28.7], [1.87, 4.43, 28.45], [-0.23, 7.07, 26.88], [2.04, 3.23, 26.47], [1.88, 8.15, 26.42], [0.27, 1.78, 26.79]], "relaxed_positions_A": [[-1.92, 8.13, 7.49], [-0.01, 3.99, 7.37], [0.0, 6.84, 7.36], [0.0, 10.84, 9.13], [-1.91, 6.78, 9.24], [1.92, 4.06, 9.24], [-1.92, 8.13, 11.2], [-0.0, 4.06, 11.15], [0.0, 1.35, 11.16], [0.0, 5.42, 13.06], [-1.92, 6.78, 13.06], [1.92, 4.07, 13.06], [-1.92, 8.13, 14.98], [0.0, 9.49, 14.98], [0.0, 1.36, 14.98], [0.0, 0.0, 16.9], [-1.92, 6.78, 16.9], [1.92, 4.07, 16.9], [1.92, 2.71, 18.81], [0.0, 4.07, 18.81], [0.0, 6.78, 18.81], [-0.0, 0.01, 20.71], [-1.91, 6.78, 20.75], [1.92, 4.07, 20.76], [-1.92, 8.12, 22.68], [-0.02, 4.08, 22.72], [-0.06, 1.37, 22.6], [-0.01, 0.03, 24.46], [-1.93, 6.61, 24.27], [1.94, 4.09, 24.72], [1.92, 8.13, 7.49], [-0.01, 9.41, 7.37], [0.0, 1.42, 7.36], [0.0, 5.42, 9.13], [1.92, 6.78, 9.24], [-1.92, 4.06, 9.24], [-1.92, 2.71, 11.2], [-0.0, 9.48, 11.15], [0.0, 6.78, 11.16], [3.83, 5.42, 13.06], [1.92, 6.78, 13.06], [-1.92, 4.07, 13.06], [1.92, 8.13, 14.98], [0.0, 4.07, 14.98], [0.0, 6.78, 14.98], [0.0, 5.42, 16.9], [1.92, 6.78, 16.9], [-1.92, 4.07, 16.9], [1.92, 8.13, 18.81], [0.0, 9.49, 18.81], [0.0, 1.36, 18.81], [0.0, 5.43, 20.72], [1.92, 6.78, 20.71], [-1.91, 4.07, 20.74], [1.92, 8.12, 22.66], [0.03, 9.51, 22.7], [0.06, 6.8, 22.62], [0.01, 5.47, 24.5], [1.93, 6.77, 24.53], [-1.92, 4.09, 24.89], [2.03, 4.26, 48.55], [0.07, 10.73, 47.84], [-0.11, 5.24, 47.93], [-2.08, 4.18, 48.68], [-0.09, 1.67, 46.53], [-1.89, 3.2, 46.64], [2.03, 2.95, 46.46], [0.24, 7.03, 46.3], [-1.78, 4.3, 44.61], [0.05, 5.67, 44.46], [0.03, 0.3, 44.48], [1.86, 4.29, 44.36], [-0.07, 7.01, 42.61], [1.96, 2.99, 42.5], [-1.87, 2.99, 42.5], [0.16, 1.59, 42.38], [2.07, 4.3, 40.63], [0.05, 0.27, 40.52], [0.05, 5.7, 40.51], [-1.98, 4.3, 40.4], [-0.07, 1.59, 38.65], [-1.87, 2.99, 38.53], [1.96, 2.99, 38.53], [0.16, 7.01, 38.42], [-1.76, 4.3, 36.67], [0.05, 5.7, 36.55], [0.05, 0.28, 36.55], [1.85, 4.3, 36.43], [-0.07, 7.01, 34.68], [1.96, 2.99, 34.57], [-1.87, 2.99, 34.57], [0.16, 1.59, 34.45], [2.07, 4.3, 32.7], [0.05, 0.27, 32.59], [0.05, 5.7, 32.58], [-1.98, 4.3, 32.47], [-0.05, 1.64, 30.79], [-1.87, 3.0, 30.56], [1.97, 3.04, 30.55], [0.15, 7.03, 30.51], [-1.76, 4.2, 28.64], [-0.04, 5.7, 28.66], [0.14, 0.27, 28.75], [1.86, 4.43, 28.49], [-0.23, 7.06, 26.87], [2.04, 3.28, 26.49], [1.87, 8.15, 26.46], [0.27, 1.76, 26.8]], "largest_force_eV_per_A": 0.012}, "run_times": ["structure search with the learned potential PET-MAD and D3 (108 atoms): 197 s on 16 vCPUs (Intel Xeon).", "r²SCAN+rVV10 potentials and edges of a bulk crystal in our DFT code (3 atoms): 14 s on 16 vCPUs (AMD EPYC).", "HSE06 band edges of a bulk crystal in our DFT code (3 atoms): 74 s on 16 vCPUs (AMD EPYC).", "r²SCAN+rVV10 potentials and edges of a bulk crystal in our DFT code (8 atoms): 5 s on 16 vCPUs (AMD EPYC).", "HSE06 band edges of a bulk crystal in our DFT code (8 atoms): 9 s on 16 vCPUs (AMD EPYC).", "r²SCAN+rVV10 relaxation of a slab in our DFT code, 2 runs (60 to 108 atoms): 355 to 16,252 s each on 16 vCPUs (AMD EPYC, Intel Xeon).", "r²SCAN+rVV10 single point of a slab in our DFT code, 2 runs (60 to 108 atoms): 222 to 2,832 s each on 16 vCPUs (AMD EPYC, Intel Xeon).", "r²SCAN+rVV10 relaxation of a slab in our DFT code (48 atoms): 195 s on 16 vCPUs (Intel Xeon).", "r²SCAN+rVV10 single point of a slab in our DFT code (48 atoms): 72 s on 16 vCPUs (Intel Xeon)."]}